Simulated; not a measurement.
{"reaction": "W(CO)5 + GeH4 → WH(GeH3)(CO)5", "what": "Oxidative addition in the gas: the metal inserts into the Ge–H bond of GeH4.", "about": "One reaction of two uncharged molecules in the gas. The first is a precursor for atomic layer or chemical vapour deposition, a fragment of one or the product of its earlier exchanges, and the other a co-reactant, etchant, by-product or radical that it may meet. Such reactions run where doses overlap, and are only analogues of those on a surface. The reaction was listed by rule, so the same pair may react faster in another way, and its molecules may never have been made. Each is taken as a monomer, though some, such as BH3 and many of Al's, dimerise. Formulas show which atoms are joined, and no multiple bonds.", "method": {"program": "PySCF 2.15.1, in Gaussian basis sets with density fitting. Elements beyond Kr have scalar-relativistic core potentials, and lighter ones no relativity.", "search": "The learned potential OrbMol-v2 searched each molecule's shapes, conformers and spins. It sought the path from random guesses with the bonds half made, and by drawing the free molecules together, and followed each saddle down on both sides. Isomers of one complex are taken to interconvert freely.", "structures": "The lowest few forms of each molecule and the lowest path's saddles were relaxed in ωB97X-D3(BJ), in def2-TZVP with def2-SVP on C and H. So were that path's intermediates, and the reactants' complex and the deepest one where the potential binds them by over 34 kJ/mol, in one whole spin. That functional also gave the harmonic vibrations (by finite differences), the dipoles, the Mayer bond orders and the Hirshfeld charges, whose free atoms are spherical, spin-restricted Hartree–Fock ones.", "energies": "Single points on those structures in def2-TZVPD, with no counterpoise correction. ωB97M-V is the main method, and each molecule has the spin that is lowest in it. Open shells are unrestricted, and so is a singlet saddle, pair's complex or molecule with a partly filled d shell, where ωB97X-D3(BJ) finds that lower. Those states were tested for stability only in that functional, from which the others start. The d⁰ molecules of Cr, Ru and Os were tested too, unless a doubt says otherwise, but are taken as open shells only where all four functionals prefer that by 8 kJ/mol or more, since exact exchange favours it. Other singlet molecules are restricted and untested. r²SCAN has no exact exchange, and usually puts barriers too low. Spin–orbit coupling is left out, but for the levels of free O, OH and halogen atoms, which are from separate first-order PBE0 runs in our DFT code.", "thermal_terms": "Ideal gases at 1 bar, of rigid rotors with unscaled harmonic vibrations, each in one conformer. The entropy of modes under about 100 cm⁻¹ is damped by Grimme's formula. All the methods share these terms."}, "known_errors": ["Against measurements on small molecules, ωB97M-V missed three of our five marks. Its reaction enthalpies are off by 7 kJ/mol on average (8%) in 27 cases with no transition metal, which passed, and by 20 (24%) in 14 with one, which missed. Its 16 rates of abstraction are off threefold on average, which passed. Its 12 other rates are off twentyfold, and their changes between like cases by 106%, which missed. The worst are its only two of transition metals: Ti(NMe2)4 with NH3 is ten million times too slow, for no known reason, and Fe(CO)4 with H2, which changes spin, 20,000 times too fast. Its 20 activation energies are off by 7 kJ/mol (42%), which missed. In that order CCSD(T), which lacks that Ti case, is off by 6%, 16%, elevenfold, eightfold and 21%. Four more cases have no calculated rate. Nearly all the rates are of silanes and germanes, and none is of Mo, W, Ru, Rh or Ir, nor of an exchange between centres, a silylation, an addition to an oxo or a transfer of O.", "In 47 random cases with a rate, most of them small, a separate search from other random starts gave one over ten times higher in 1 (2%), by 300,000 times, and over ten times lower in 2.", "DFT refines only the potential's lowest saddle for a stage, unless that fails. "], "molecules": {"W(CO)5": {"spin": "singlet", "charges_e": ["W +0.13"], "dipole_D": 3.02, "symmetry_number": 4}, "GeH4": {"spin": "singlet", "reacting_bonds": ["Ge–H 1.53 Å, order 0.96"], "charges_e": ["Ge +0.24"], "dipole_D": 0.0, "symmetry_number": 12}, "WH(GeH3)(CO)5": {"spin": "singlet", "reacting_bonds": ["W–Ge 2.67 Å, order 0.66", "W–H 1.76 Å, order 0.67"], "charges_e": ["W -0.01"], "dipole_D": 1.01, "symmetry_number": 1}}, "the_parted_bond_in_the_product": "Ge–H 4.14 Å, order 0.02", "reaction_enthalpy_at_298_K_kJ_mol": {"ωB97M-V": -78.9, "PW6B95-D3(BJ)": -56.4, "PBE0-D3(BJ)": -64.2, "r²SCAN-D4": -51.8, "range": "27.1 kJ/mol, 43% of their mean size", "signs": "agree"}, "of_which_zero_point_kJ_mol": 2.2, "reaction_entropy_at_298_K_J_mol_K": -127.3, "ωB97M-V_reaction_free_energy_at_1_bar_kJ_mol": {"100 °C": -30.8, "200 °C": -17.5, "300 °C": -4.4, "400 °C": 8.6}, "paths": [{"whole_spin": "singlet", "tries": 216, "path": "The lowest found, which DFT didn't confirm whole, so it has no rate. A lower one may exist.", "stages": [{"no_barrier": "On the potential the free reactants can fall together into an intermediate with both the old and the new bonds with no barrier. ωB97X-D3(BJ) single points at 19 places on that approach, from +4 to -108 kJ/mol over those molecules in their lowest spins, show none over 4 kJ/mol, though one between two of them wouldn't show, and that functional and basis tend to bind more than ωB97M-V does."}, {"no_saddle_in_DFT": "The potential has one between an intermediate with both the old and the new bonds and the product. DFT converged one from it, but its descents didn't reach those minima.", "electronic_energy_of_the_potentials_saddle_over_the_free_reactants_kJ_mol": {"ωB97M-V": 169.0, "PW6B95-D3(BJ)": 174.4, "PBE0-D3(BJ)": 164.0, "r²SCAN-D4": 174.2, "range": "10.4 kJ/mol, 6% of their mean size", "signs": "agree"}}], "lowest_complexes_found": [{"what": "an intermediate with both the old and the new bonds", "enthalpy_over_the_free_reactants_at_298_K_kJ_mol": {"ωB97M-V": -96.3, "PW6B95-D3(BJ)": -88.1, "PBE0-D3(BJ)": -93.6, "r²SCAN-D4": -84.8, "range": "11.5 kJ/mol, 13% of their mean size", "signs": "agree"}, "entropy_at_298_K_J_mol_K": -133.9, "parting": ["Ge–H 1.70 Å, order 0.47"], "forming": ["W–Ge 2.78 Å, order 0.47", "W–H 1.83 Å, order 0.41"], "charge_on_the_first_reactants_atoms_e": -0.06}]}], "doubts": ["Some of these results are doubtful; see the notes after them."], "notes_on_the_results": {"doubts": ["In ωB97X-D3(BJ) WH(GeH3)(CO)5 has a singlet form at least 19 kJ/mol lower, in which a new Ge–H bond has formed, so it may not last.", "On the potential the singlet saddle's descent towards the products stops in a strained form, about 135 kJ/mol over them. The way between the two wasn't sought, so the barrier may be higher."]}, "run_times": ["search over shapes, conformers and spins, with the learned potential OrbMol-v2, 3 runs (5 to 16 atoms): 10 to 60 s each on 4 vCPUs (AMD EPYC, Intel Xeon).", "ωB97X-D3(BJ) relaxations and vibrations, and single points in four functionals, in PySCF (11 atoms): 1,196 s on 8 vCPUs (AMD EPYC).", "ωB97X-D3(BJ) relaxations and vibrations, and single points in four functionals, in PySCF (5 atoms): 24 s on 4 vCPUs (AMD EPYC).", "ωB97X-D3(BJ) relaxations and vibrations, and single points in four functionals, in PySCF (16 atoms): 5,237 s on 16 vCPUs (AMD EPYC).", "search for a reaction's path, with the learned potential OrbMol-v2, 2 runs (16 atoms): 436 to 822 s each on 16 vCPUs (AMD EPYC).", "ωB97X-D3(BJ) single points along a path, in PySCF (16 atoms): 1,471 s on 16 vCPUs (Intel Xeon).", "ωB97X-D3(BJ) saddle search and vibrations, and single points in four functionals, in PySCF (16 atoms): 7,215 s on 16 vCPUs (Intel Xeon).", "ωB97X-D3(BJ) relaxation of a complex, its vibrations, and single points in four functionals, in PySCF (16 atoms): 4,341 s on 16 vCPUs (Intel Xeon)."]}